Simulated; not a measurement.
{"property": "binding of a point defect to a dislocation", "host": "Ir", "host_structure": "fcc", "dislocation": "1/2⟨110⟩ edge dislocation", "burgers_vector": "1/2⟨110⟩, 2.71 Å long", "line": "⟨112⟩", "glide_plane": "{111}", "defect": "Au in place of Ir", "series": ["Substitutes for Ir, and its vacancy, at the 1/2⟨110⟩ edge dislocation in Ir, by defect", "Au in place of Ir at the dislocations of Ir, by dislocation", "Substitutional Au at the 1/2⟨110⟩ edge dislocation in fcc elements, by host"], "definition": "The defect's energy in the perfect crystal less that at its best place found at the core, each over the same cell without it, so that a positive value means attraction. The defect is defined by the atoms added and removed, and may take any shape.", "cell": "A periodic cell of 744 atoms, 9.4 Å long along the line, has two straight dislocations of opposite sign. Each lies 24 Å from the nearest other, and the cell was strained to cancel its mean normal stresses across the line, which leaves shear stresses of up to 1.7 GPa. Like dislocations repeat every 42 Å on a glide plane, which makes a split or spread core narrower than a lone one. One dislocation takes the defect.", "method": "Plane-wave PAW DFT in our DFT code, at 0 K, with no vibrations or spin–orbit coupling. Every run has a cutoff of 330 eV (the middle of its fade, and below the program's default for many elements), with our DFT code's larger frozen core for Ir, and Gaussian smearing of 0.25 eV. PBEsol relaxed the structures, at its own lattice. The values in r²SCAN and RPBE are single points on those, scaled to each one's own volume. Each supercell's energy follows our DFT code's search for lower electronic states, magnetic ones included. The reference is a perfect supercell of 288 atoms with the same length along the line. Forces are under 0.02 eV/Å, with the atoms over 11 Å across the line from the defect held, on a 1×1×2 k-mesh that is shifted by a quarter step. Half-shifted meshes of 2×2×7 and 3×3×7 in the two cells, run from the same moments with no new search, change PBEsol's binding by -0.03 eV, which is added to each method's value. They also decide between places within 0.08 eV.", "search": "At the core the learned potential PET-MAD made 47 relaxations, from unlike sites and from random leaps. DFT relaxed 5 structures: the lowest of those and some sites picked for their strain or bonding. The perfect crystal was searched likewise, with 1 in DFT.", "known_errors": "This kind of calculation narrowly missed its check against measurements. r²SCAN gave 9 of 13 bindings within a factor of 1.5 (median error 18%), while H in Al, N in Fe, O in Ta and Ag in Al were 36 to 70% too weak. Differences between like cases had 13 of 16 signs right, but a median error of 53%, where 50% was allowed. That covers only the hosts Al, Fe, Ni, Cu, Ag, Ta and W. In a test with embedded-atom potentials, this cell bound a vacancy 16% more strongly in Al and 26% more strongly in Cu than a cell over twice as wide. In 5 DFT repeats, a line at least half as long again changed the binding by 0.015 eV (3%) on average. In 11 random cases, a search twice as wide and from another seed changed none by over 0.03 eV (3%). On nine bindings in Al, Cu, Mo and W, eight of them in smaller cells, r²SCAN in VASP differed by 0.012 eV (2%) on average, and by at most 0.035 eV (9%). On 27 in Al, Nb and Ta it differed by 0.029 eV (4%) on average, and most for Fe, whose moments differed too: by 0.12 eV (14%) in Ta, and by 0.23 eV in Nb, where our DFT code found no binding. In 58 tests of r²SCAN, PBEsol and RPBE on small cells, these settings gave forces within 0.5% of those at 600 eV with the default cores.", "binding_energy_eV": {"PBEsol": 0.86, "r²SCAN": 0.97, "RPBE": 0.89}, "agreement": "All find attraction. They span 0.11 eV, or 12% of their mean size.", "by_place": {"about": "PBEsol's binding at each unlike place that it relaxed, on the relaxations' mesh, plus the finer meshes' change of the best place's binding. So the other rows can be 0.1 eV off.", "columns": ["x from the core's middle (Å)", "y", "the clean site's volume (% over the crystal's)", "nearest atoms", "binding (eV)"], "rows": [[-3.2, 1.3, 8.3, "13 Ir at 2.67–3.26 Å", 0.86], [-4.6, 1.4, 7.9, "13 Ir at 2.67–3.20 Å", 0.78], [-4.0, -0.9, -2.1, "11 Ir at 2.59–2.83 Å", 0.15], [18.2, -0.3, 0.0, "12 Ir at 2.74–2.77 Å", -0.01, "between the dislocations"], [3.7, -3.2, -3.4, "12 Ir at 2.63–2.81 Å", -0.21]]}, "structures_in_PBEsol": {"about": "Of the main states. Atoms are given in Å from the guest, with z along the line, and at the core y normal to {111}. The crystal's nearest neighbours are 2.71 Å apart. A Löwdin charge depends on its basis, and suits only a comparison of the two places.", "clean_core": {"atoms_unlike_the_crystal's_by_common_neighbour_analysis_in_4.69_ang_of_line": {"hcp": 8, "other": 9}}, "at_the_core": {"ang_from_the_core's_middle": 3.5, "side": "away from the extra half-plane (stretched)", "clean_site's_Voronoi_volume_percent_over_the_crystal's": 8.3, "nearest_atoms": "13 Ir at 2.67–3.26 Å", "ang_off_its_site": 0.07, "host_atoms_that_moved_over_0.3_bonds": 0, "Lowdin_charge_e": 0.47, "moment_added_to_the_cell_muB": 0.0, "atoms": ["Au 0.00 0.00 0.00", "Ir 0.45 -2.35 -1.18", "Ir -1.46 2.19 0.62", "Ir 0.01 2.11 -1.76", "Ir 1.65 2.10 0.71", "Ir -0.84 -2.33 1.23", "Ir -1.62 -0.01 2.25", "Ir 1.66 -0.02 -2.26", "Ir 1.65 -0.04 2.49", "Ir -1.67 -0.02 -2.53", "Ir -3.07 0.06 -0.20", "Ir 1.72 -2.29 1.15", "Ir 3.13 -0.04 0.09", "Ir -2.11 -2.23 -1.09", "Ir 0.03 2.05 2.96", "Ir 3.00 -2.29 -1.21", "Ir -2.81 2.25 -1.75"]}, "in_the_perfect_crystal": {"nearest_atoms": "12 Ir at 2.75 Å", "ang_off_its_site": 0.0, "host_atoms_that_moved_over_0.3_bonds": 0, "Lowdin_charge_e": 0.54, "moment_added_to_the_cell_muB": 0.0, "atoms": ["Au 0.00 0.00 0.00", "Ir 1.38 0.00 2.38", "Ir -1.38 0.00 -2.38", "Ir -1.38 0.00 2.38", "Ir 1.38 0.00 -2.38", "Ir 1.38 -2.25 -0.79", "Ir -1.38 2.25 0.79", "Ir 0.00 -2.25 1.59", "Ir 0.00 2.25 -1.59", "Ir 1.38 2.25 0.79", "Ir -1.38 -2.25 -0.79", "Ir 2.75 0.00 0.00", "Ir -2.75 0.00 0.00", "Ir 0.00 2.21 3.12", "Ir 0.00 -2.21 -3.12", "Ir -2.70 -2.21 1.56", "Ir 2.70 2.21 -1.56", "Ir 2.71 -2.21 1.56", "Ir -2.71 2.21 -1.56"]}}, "run_times": ["PBEsol relaxation of the host alone in the dipole's cell, with a search for lower electronic states, in our DFT code (744 atoms): 332 s on one H200.", "a search of a defect's sites and shapes, with the learned potential PET-MAD, 2 runs (288 to 744 atoms): 105 to 255 s each on 16 vCPUs (Intel Xeon).", "PBEsol relaxation of the defect in the dipole's cell, with a search for lower electronic states, in our DFT code, 5 runs (744 atoms): 300 to 348 s each on one H100.", "PBEsol single point of the host alone in the dipole's cell, on a finer mesh, in our DFT code (744 atoms): 432 s on one H100.", "PBEsol single point of the defect in the dipole's cell, on a finer mesh, in our DFT code, 2 runs (744 atoms): 390 to 848 s each on one H100.", "r²SCAN single point of the defect in the dipole's cell, with a search for lower electronic states, in our DFT code (744 atoms): 488 s on one H100.", "r²SCAN single point of the host alone in the dipole's cell, with a search for lower electronic states, in our DFT code (744 atoms): 437 s on one H100.", "RPBE single point of the defect in the dipole's cell, with a search for lower electronic states, in our DFT code (744 atoms): 254 s on one H100.", "RPBE single point of the host alone in the dipole's cell, with a search for lower electronic states, in our DFT code (744 atoms): 259 s on one H100.", "PBEsol relaxation of the host alone in the perfect supercell, with a search for lower electronic states, in our DFT code (288 atoms): 1,248 s on 16 vCPUs (AMD EPYC).", "PBEsol relaxation of the defect in the perfect supercell, with a search for lower electronic states, in our DFT code (288 atoms): 54 s on one H100.", "PBEsol single point of the host alone in the perfect supercell, on a finer mesh, in our DFT code (288 atoms): 49 s on one H200.", "PBEsol single point of the defect in the perfect supercell, on a finer mesh, in our DFT code (288 atoms): 53 s on one H100.", "r²SCAN single point of the defect in the perfect supercell, with a search for lower electronic states, in our DFT code (288 atoms): 58 s on one H100.", "r²SCAN single point of the host alone in the perfect supercell, with a search for lower electronic states, in our DFT code (288 atoms): 2,017 s on 16 vCPUs (AMD EPYC).", "RPBE single point of the defect in the perfect supercell, with a search for lower electronic states, in our DFT code (288 atoms): 37 s on one H100.", "RPBE single point of the host alone in the perfect supercell, with a search for lower electronic states, in our DFT code (288 atoms): 1,355 s on 16 vCPUs (AMD EPYC)."]}